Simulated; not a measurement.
{"material": "Pm-3m LuPd(110) on P2₁/c As₂Se₃(010)", "family": "metals on semiconductors and insulators", "design": {"substrate": "As2Se3", "film": "LuPd", "fit": 1}, "method": "One abrupt interface between two stoichiometric slabs in vacuum, at 0 K, with the film strained to the substrate. Indices are on the axes of each space group's standard setting. Each crystal was relaxed beforehand in r²SCAN+rVV10 in VASP. The learned potential PET-MAD ranked its faces and endings, and with D3 chose the arrangement, and but for magnetic metals and some other magnets set the film's thinning and inner displacements and each slab's far face, which DFT holds as they are. r²SCAN+rVV10 in our DFT code (PAW, 480 eV, dipole correction) relaxed up to 6 Å on each side of the interface, and the same atoms of each slab alone, for up to three pairs of endings. The values are those of the pair with the highest work of separation less the cost of its two cuts, which is the potential's less what the bare slabs gain in DFT. Band edges are those of the unstrained bulk crystals in HSE06, plus any spin–orbit shift from r²SCAN in VASP, lined up by the atoms' potentials in each slab's middle, and followed to the interface along any field there.", "check_against_measurements": {"summary": "The barriers were compared with published measurements on 249 pairs, whatever face was measured and with a pair's two barriers related by its measured gap, and were 0.45 eV off for electrons and 0.53 for holes (root mean square), with the largest misses on wide gaps. Their differences between two substrates under one metal beat predicting none, though for electrons only narrowly without the gaps of over 5 eV, but those between two metals on one substrate didn't: they were 0.44 eV off against 0.38, though 70% of those measured at 0.2 eV or more had the right sign. The works were compared with those of 62 pairs, mostly from liquid drops on ceramics or glass and then raised by 28% (the median by which the solid metals' calculated surface energies exceed their liquids' measured surface tensions), and were 0.76 J/m² too high on average, most of all on nitrides, SiC and diamond, and their differences were worse than predicting none (1.04 against 0.54 J/m²). The dipole is unchecked. Where two metals' barriers were calculated to differ by 0.65 eV or more, the measured difference was typically a third of that, so a ranking of metals is the calculation's, and may not hold in real contacts. The 25 electron barriers that were calculated at 0.6 eV or less, with 1.5 eV or more for holes, were 0.5 eV too low on average. About a fifth of the library was added after this comparison: most of its magnets, ordered alloys and semimetals, every crystal of over 24 atoms, and those with Pr, Nd or a noble gas. Eleven electron barriers with those metals, seven of them Cr's, were then 0.77 eV off, or 0.43 without Cr on BN, which was 2.2 eV too low. Three more were stopped unfinished.", "properties": {"electron barrier": {"bar": "missed, with an error in a change of substrate of 0.63 eV, against a bar of 0.40 and 1.31 for predicting no change", "least_change_taken_as_resolved": "0.65 eV"}, "hole barrier": {"bar": "missed, with an error in a change of substrate of 0.80 eV, against a bar of 0.40 and 1.71 for predicting no change", "least_change_taken_as_resolved": "0.8 eV"}}, "failed": {"a barrier's change between two metals on one substrate": "an error of 0.44 eV, against a bar of 0.40 and 0.38 for predicting no change", "work of separation": "an error in a change of 1.04 J/m², against a bar of 0.45 and 0.54 for predicting no change"}}, "known_limit": "Against measurements of liquid metals on crystals with a gap, this method's works of separation did worse than predicting no change. They are those of ideal, clean faces, and can be many times the measured ones, above all on diamond, SiC and nitrides. Where our DFT code holds a lanthanide's 4f shell in the core, it uses pslibrary's PAW files with an added f projector. That projector was set by agreement with VASP, so a repeat in VASP isn't wholly independent.", "warnings": ["The 4f electrons of Lu are held in the core, as for a trivalent atom, by pslibrary's PAW files with an added f projector that was set by agreement with VASP.", "Nothing tests how far the two crystals would react in time, or whether this interface could be grown. Other faces, endings or oxygen contents can give very different values."], "caution": "Some of these results are doubtful; see the notes after them.", "substrate": {"formula": "As2Se3", "space_group": "P2_1/c", "lattice_lengths_A": [4.306, 9.982, 12.828], "face": "(010)", "cells_in_the_ending": 1, "outer_planes_before_relaxing": "Se₂, As₂Se at 1.0 Å, As₂Se at 2.2 Å, Se₂ at 3.0 Å", "on_the_relaxed_bare_face": "each element's outermost atom lies at a depth of 0.0 Å for Se and 0.8 Å for As", "hse06_gap_eV": 1.96, "r2scan_rvv10_gap_without_spin_orbit_coupling_eV": 1.47, "spin_orbit_coupling_included": true, "bare_ionisation_energy_eV": 5.66, "bare_electron_affinity_eV": 3.69}, "film": {"formula": "LuPd", "space_group": "Pm-3m", "lattice_lengths_A": [3.395, 3.395, 3.395], "face": "(110)", "cells_in_the_ending": 1, "outer_planes_before_relaxing": "LuPd, LuPd at 2.4 Å", "on_the_relaxed_bare_face": "each element's outermost atom lies at a depth of 0.0 Å for Lu and 0.2 Å for Pd", "note": "The lattice lengths are the unstrained crystal's, and the bare levels the strained film's.", "bare_work_function_eV": 3.52}, "fit": "6 cells of LuPd(110) on 2 of As₂Se₃(010), with [1-12] along [100], in 104.4 Å² and 160 atoms; the film is strained by +3.8% and +2.8% in the plane and −3.3% along its normal", "values": {"electron_barrier_eV": 1.07, "hole_barrier_eV": 0.9, "work_of_separation_J_per_m2": 1.87, "shortest_distance_across_A": 2.4, "interface_dipole_eV": -1.24}, "standard_errors": {}, "definitions": {"electron_barrier_eV": "The substrate's conduction edge less the Fermi level.", "hole_barrier_eV": "The Fermi level less the substrate's valence edge.", "work_of_separation_J_per_m2": "The energy to part the interface into two relaxed slabs, with the film still strained.", "shortest_distance_across_A": "The shortest distance between an atom of the substrate and one of the film.", "interface_dipole_eV": "How far joining raises the film's levels against the substrate's, from where a common vacuum level puts them."}, "search": ["the learned potential PET-MAD, with D3's dispersion, relaxed 32 placings, and has a work of separation of 1.95 J/m² for this one", "As₂Se₃ ends, before relaxing and in one cell of its face, in Se₂, As₂Se at 1.0 Å, As₂Se at 2.2 Å, Se₂ at 3.0 Å", "LuPd ends, before relaxing and in one cell of its face, in LuPd, LuPd at 2.4 Å"], "other_endings": [], "bonding": "shortest distance across 2.40 Å (Pd–Se, the film's atom first); contacts within 1.17 times their covalent radii and 0.7 Å of both atoms' shortest: Pd–Se 4.8 per nm² at 2.40–2.96 Å, Pd–As 2.9 per nm² at 2.53–2.86 Å, Lu–Se 12.5 per nm² at 2.68–2.96 Å, Lu–As 3.8 per nm² at 2.85–3.19 Å", "structure": {"cell_A": [[8.613, 0.0, 0.0], [-0.109, 12.122, 0.0], [0.0, 0.0, 48.0]], "symbols": "Se Se As As Se Se As As Se Se Se Se As As Se Se As As Se Se Se Se As As Se Se As As Se Se Se Se As As Se Se As As Se Se Se Se As As Se Se As As Se Se Se Se As As Se Se As As Se Se Se Se As As Se Se As As Se Se Se Se As As Se Se As As Se Se Se Se As As Se Se As As Se Se Se Se As As Se Se As As Se Se Lu Pd Lu Pd Lu Pd Lu Pd Lu Pd Lu Pd Lu Pd Lu Pd Lu Pd Lu Pd Lu Pd Lu Pd Lu Pd Lu Pd Lu Pd Lu Pd Lu Pd Lu Pd Lu Pd Lu Pd Lu Pd Lu Pd Lu Pd Lu Pd Lu Pd Lu Pd Lu Pd Lu Pd Lu Pd Lu Pd", "substrate_atoms": 100, "positions_from_the_learned_potential_A": [[2.31, 10.37, 6.82], [2.38, 4.96, 6.97], [3.85, 12.05, 7.67], [3.94, 3.3, 7.81], [0.33, 7.64, 7.87], [2.53, 1.57, 8.81], [1.75, 9.35, 8.9], [1.75, 6.02, 9.02], [0.17, 11.0, 9.72], [0.22, 4.33, 9.9], [4.12, 7.92, 11.8], [4.18, 1.18, 12.09], [2.62, 6.2, 12.65], [2.61, 2.86, 12.87], [1.81, 10.65, 12.91], [4.01, 4.59, 13.87], [0.4, 8.92, 13.92], [0.52, 0.13, 14.14], [1.97, 7.25, 14.7], [2.02, 1.86, 14.99], [2.17, 10.26, 16.79], [2.23, 4.88, 17.08], [3.68, 11.99, 17.64], [3.8, 3.2, 17.86], [0.18, 7.53, 17.9], [2.39, 1.47, 18.86], [1.59, 9.26, 18.91], [1.58, 5.93, 19.13], [0.02, 10.94, 19.69], [0.07, 4.2, 19.98], [4.12, 7.92, 21.78], [4.18, 1.18, 22.07], [2.62, 6.2, 22.63], [2.61, 2.86, 22.85], [1.81, 10.65, 22.9], [4.01, 4.59, 23.86], [0.4, 8.92, 23.9], [0.52, 0.13, 24.12], [1.97, 7.25, 24.68], [2.02, 1.86, 24.97], [1.81, 10.9, 27.04], [2.14, 4.83, 27.13], [3.29, 0.23, 28.34], [3.97, 3.44, 27.54], [-0.07, 7.49, 28.63], [1.74, 1.81, 29.38], [1.22, 9.16, 29.63], [2.2, 5.9, 29.47], [8.26, 11.03, 29.87], [7.91, 4.5, 30.13], [6.62, 10.37, 6.82], [6.69, 4.96, 6.97], [8.16, 12.05, 7.67], [8.25, 3.3, 7.81], [4.64, 7.64, 7.87], [6.84, 1.57, 8.81], [6.05, 9.35, 8.9], [6.05, 6.02, 9.02], [4.48, 11.0, 9.72], [4.52, 4.33, 9.9], [8.43, 7.92, 11.8], [8.48, 1.18, 12.09], [6.92, 6.2, 12.65], [6.91, 2.86, 12.87], [6.11, 10.65, 12.91], [8.32, 4.59, 13.87], [4.71, 8.92, 13.92], [4.82, 0.13, 14.14], [6.28, 7.25, 14.7], [6.33, 1.86, 14.99], [6.48, 10.26, 16.79], [6.53, 4.88, 17.08], [7.99, 11.99, 17.64], [8.1, 3.2, 17.86], [4.49, 7.53, 17.9], [6.7, 1.47, 18.86], [5.9, 9.26, 18.91], [5.89, 5.93, 19.13], [4.33, 10.94, 19.69], [4.38, 4.2, 19.98], [8.43, 7.92, 21.78], [8.48, 1.18, 22.07], [6.92, 6.2, 22.63], [6.91, 2.86, 22.85], [6.11, 10.65, 22.9], [8.32, 4.59, 23.86], [4.71, 8.92, 23.9], [4.82, 0.13, 24.12], [6.28, 7.25, 24.68], [6.33, 1.86, 24.97], [6.93, 10.18, 26.62], [5.98, 4.72, 27.06], [8.28, 11.94, 27.46], [7.45, 3.15, 28.13], [3.52, 7.81, 28.74], [6.24, 1.53, 29.63], [5.42, 10.04, 28.48], [5.85, 7.81, 29.54], [3.52, 11.13, 30.56], [4.09, 4.41, 29.92], [3.05, 2.69, 41.18], [5.93, 1.68, 40.98], [4.5, 0.67, 38.83], [4.47, 3.7, 38.95], [3.04, 2.69, 36.55], [5.92, 1.68, 36.55], [4.5, 0.6, 34.24], [4.44, 3.68, 34.16], [2.97, 2.73, 31.78], [5.8, 1.83, 32.15], [2.99, 8.75, 41.18], [5.87, 7.74, 40.98], [4.44, 6.73, 38.83], [4.42, 9.76, 38.95], [2.99, 8.75, 36.55], [5.87, 7.74, 36.55], [4.46, 6.78, 34.29], [4.49, 9.69, 34.1], [3.16, 8.55, 31.58], [5.96, 7.73, 32.04], [5.9, 4.71, 41.18], [0.17, 3.7, 40.98], [7.35, 2.69, 38.83], [7.32, 5.72, 38.95], [5.9, 4.71, 36.55], [0.16, 3.7, 36.55], [7.31, 2.7, 34.32], [7.36, 5.83, 34.13], [5.89, 4.78, 31.93], [0.29, 3.77, 32.28], [5.85, 10.77, 41.18], [0.11, 9.76, 40.98], [7.3, 8.75, 38.83], [7.27, 11.78, 38.95], [5.84, 10.77, 36.55], [0.11, 9.76, 36.55], [7.31, 8.76, 34.24], [7.23, 11.79, 33.92], [6.04, 10.61, 31.39], [0.21, 9.67, 32.15], [0.14, 6.73, 41.18], [3.02, 5.72, 40.98], [1.59, 4.71, 38.83], [1.56, 7.74, 38.95], [0.14, 6.73, 36.55], [3.02, 5.72, 36.55], [1.59, 4.8, 34.36], [1.59, 7.76, 34.04], [0.17, 6.82, 31.43], [2.96, 5.73, 32.19], [0.2, 0.67, 41.18], [2.96, 11.78, 40.98], [1.54, 10.77, 38.83], [1.62, 1.68, 38.95], [0.19, 0.67, 36.55], [2.96, 11.78, 36.55], [1.48, 10.71, 34.33], [1.45, 1.78, 34.21], [8.56, 1.08, 31.49], [2.5, 0.07, 32.37]], "relaxed_positions_A": [[2.31, 10.37, 6.82], [2.38, 4.96, 6.97], [3.85, 12.05, 7.67], [3.94, 3.3, 7.81], [0.33, 7.64, 7.87], [2.53, 1.57, 8.81], [1.75, 9.35, 8.9], [1.75, 6.02, 9.02], [0.17, 11.0, 9.72], [0.22, 4.33, 9.9], [4.12, 7.92, 11.8], [4.18, 1.18, 12.09], [2.62, 6.2, 12.65], [2.61, 2.86, 12.87], [1.81, 10.65, 12.91], [4.01, 4.59, 13.87], [0.4, 8.92, 13.92], [0.52, 0.13, 14.14], [1.97, 7.25, 14.7], [2.02, 1.86, 14.99], [2.17, 10.26, 16.79], [2.23, 4.88, 17.08], [3.68, 11.99, 17.64], [3.8, 3.2, 17.86], [0.18, 7.53, 17.9], [2.39, 1.47, 18.86], [1.59, 9.26, 18.91], [1.58, 5.93, 19.13], [0.02, 10.94, 19.69], [0.07, 4.2, 19.98], [4.12, 7.92, 21.78], [4.18, 1.18, 22.07], [2.62, 6.2, 22.63], [2.61, 2.86, 22.85], [1.81, 10.65, 22.9], [4.01, 4.59, 23.86], [0.4, 8.92, 23.9], [0.52, 0.13, 24.12], [1.97, 7.25, 24.68], [2.02, 1.86, 24.97], [1.81, 10.99, 27.07], [2.15, 4.78, 27.09], [3.34, 0.24, 28.44], [3.96, 3.41, 27.42], [-0.14, 7.46, 28.68], [1.77, 1.8, 29.43], [1.33, 9.12, 29.54], [2.28, 5.81, 29.56], [8.31, 10.96, 30.0], [8.0, 4.45, 30.24], [6.62, 10.37, 6.82], [6.69, 4.96, 6.97], [8.16, 12.05, 7.67], [8.25, 3.3, 7.81], [4.64, 7.64, 7.87], [6.84, 1.57, 8.81], [6.05, 9.35, 8.9], [6.05, 6.02, 9.02], [4.48, 11.0, 9.72], [4.52, 4.33, 9.9], [8.43, 7.92, 11.8], [8.48, 1.18, 12.09], [6.92, 6.2, 12.65], [6.91, 2.86, 12.87], [6.11, 10.65, 12.91], [8.32, 4.59, 13.87], [4.71, 8.92, 13.92], [4.82, 0.13, 14.14], [6.28, 7.25, 14.7], [6.33, 1.86, 14.99], [6.48, 10.26, 16.79], [6.53, 4.88, 17.08], [7.99, 11.99, 17.64], [8.1, 3.2, 17.86], [4.49, 7.53, 17.9], [6.7, 1.47, 18.86], [5.9, 9.26, 18.91], [5.89, 5.93, 19.13], [4.33, 10.94, 19.69], [4.38, 4.2, 19.98], [8.43, 7.92, 21.78], [8.48, 1.18, 22.07], [6.92, 6.2, 22.63], [6.91, 2.86, 22.85], [6.11, 10.65, 22.9], [8.32, 4.59, 23.86], [4.71, 8.92, 23.9], [4.82, 0.13, 24.12], [6.28, 7.25, 24.68], [6.33, 1.86, 24.97], [6.87, 10.28, 26.68], [6.04, 4.73, 27.09], [8.29, 11.98, 27.57], [7.47, 3.18, 28.11], [3.53, 7.71, 28.75], [6.27, 1.53, 29.71], [5.41, 10.03, 28.54], [5.96, 7.78, 29.53], [3.47, 11.09, 30.75], [4.16, 4.34, 29.89], [3.05, 2.66, 41.17], [5.93, 1.65, 40.97], [4.5, 0.64, 38.82], [4.47, 3.67, 38.94], [3.05, 2.66, 36.54], [5.93, 1.65, 36.54], [4.49, 0.56, 34.22], [4.45, 3.69, 34.22], [2.97, 2.78, 31.8], [5.73, 1.89, 32.22], [3.0, 8.72, 41.17], [5.87, 7.72, 40.97], [4.45, 6.7, 38.82], [4.42, 9.73, 38.94], [2.99, 8.73, 36.54], [5.87, 7.72, 36.54], [4.48, 6.75, 34.31], [4.48, 9.66, 34.16], [3.19, 8.47, 31.59], [5.97, 7.69, 32.06], [5.9, 4.68, 41.17], [0.17, 3.67, 40.97], [7.35, 2.66, 38.82], [7.33, 5.69, 38.94], [5.9, 4.68, 36.54], [0.17, 3.67, 36.54], [7.29, 2.65, 34.32], [7.36, 5.81, 34.16], [5.89, 4.77, 31.91], [0.31, 3.66, 32.37], [5.85, 10.74, 41.17], [0.11, 9.74, 40.97], [7.3, 8.72, 38.82], [7.27, 11.75, 38.94], [5.84, 10.75, 36.54], [0.11, 9.74, 36.54], [7.31, 8.75, 34.21], [7.14, 11.75, 33.91], [6.04, 10.56, 31.38], [0.3, 9.56, 32.16], [0.14, 6.7, 41.17], [3.02, 5.7, 40.97], [1.59, 4.68, 38.82], [1.57, 7.71, 38.94], [0.14, 6.7, 36.54], [3.02, 5.69, 36.54], [1.6, 4.81, 34.36], [1.6, 7.76, 34.11], [0.16, 6.83, 31.42], [3.01, 5.73, 32.24], [0.2, 0.64, 41.17], [2.97, 11.76, 40.97], [1.54, 10.74, 38.82], [1.62, 1.65, 38.94], [0.19, 0.64, 36.54], [2.96, 11.76, 36.54], [1.47, 10.68, 34.31], [1.43, 1.83, 34.32], [8.5, 1.1, 31.44], [2.42, 0.19, 32.45]], "largest_force_eV_per_A": 0.066}, "notes_on_the_results": {"warnings": ["The joined cell has rearranged, moving an atom of As in As₂Se₃ by 1.9 Å, and another search could end elsewhere.", "The crystals have begun to react or mix, and the values include that. These atoms have lost at least half of their shortest bonds to their own crystal, and are bonded to the other: 1 Se of As₂Se₃ (from As to Lu) and 3 Se of As₂Se₃ (from As to Pd)."]}, "run_times": ["structure search with the learned potential PET-MAD and D3 (160 atoms): 233 s on 16 vCPUs (Intel Xeon).", "r²SCAN+rVV10 potentials and edges of a bulk crystal in our DFT code (20 atoms): 7 s on 16 vCPUs (AMD EPYC).", "HSE06 band edges of a bulk crystal in our DFT code (20 atoms): 35 s on 16 vCPUs (AMD EPYC).", "r²SCAN+rVV10 relaxation of a slab in our DFT code, 3 runs (60 to 160 atoms): 188 to 5,596 s each on 16 vCPUs (Intel Xeon).", "r²SCAN+rVV10 single point of a slab in our DFT code (160 atoms): 2,499 s on 60 vCPUs (Intel Xeon).", "r²SCAN+rVV10 relaxation of a slab in our DFT code (100 atoms): 105 s on 16 vCPUs (AMD EPYC).", "r²SCAN+rVV10 single point of a slab in our DFT code (100 atoms): 242 s on 16 vCPUs (AMD EPYC).", "r²SCAN+rVV10 single point of a slab in our DFT code (60 atoms): 365 s on 16 vCPUs (Intel Xeon)."]}